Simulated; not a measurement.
{"material": "P6₃mc CdS(10-10) on Pnma Ca₂Ge(001)", "family": "junctions of semiconductors and insulators", "design": {"substrate": "Ca2Ge", "film": "CdS", "fit": 1}, "method": "One abrupt interface between two stoichiometric slabs in vacuum, at 0 K, with the film strained to the substrate. Indices are on the axes of each space group's standard setting. Each crystal was relaxed beforehand in r²SCAN+rVV10 in VASP. The learned potential PET-MAD ranked its faces and endings, and with D3 chose the arrangement, and but for magnetic metals and some other magnets set the film's thinning and inner displacements and each slab's far face, which DFT holds as they are. r²SCAN+rVV10 in our DFT code (PAW, 480 eV, dipole correction) relaxed up to 6 Å on each side of the interface, and the same atoms of each slab alone, for up to three pairs of endings. The values are those of the pair with the highest work of separation less the cost of its two cuts, which is the potential's less what the bare slabs gain in DFT. Band edges are those of the unstrained bulk crystals in HSE06, plus any spin–orbit shift from r²SCAN in VASP, lined up by the atoms' potentials in each slab's middle, and followed to the interface along any field there.", "check_against_measurements": {"summary": "The valence offsets were compared with published measurements on 103 pairs, whatever face was measured, and the conduction offsets on 40, many of them derived from measured gaps. They were 0.91 and 0.93 eV off (root mean square). Half of the valence offsets were within 0.38 eV, but 19 missed by over 1 eV, and the worst by 3.9 eV. Sorted afterwards, those with a face that is said to be made neutral by a partly filled plane, or with a warning of a field, did no better than predicting no change, and those with a gap of over 6 eV were about 1.2 eV off. The work and the dipole are unchecked. About a fifth of the library was added after this comparison: most of its magnets, ordered alloys and semimetals, every crystal of over 24 atoms, and those with Pr, Nd or a noble gas.", "properties": {"valence offset": {"bar": "missed, with a mean error in a change of 0.92 eV, against a bar of 0.35 and 1.76 for predicting no change", "least_change_taken_as_resolved": "0.95 eV"}, "conduction offset": {"bar": "missed, with a mean error in a change of 0.70 eV, against a bar of 0.35 and 1.42 for predicting no change", "least_change_taken_as_resolved": "0.95 eV"}}}, "warnings": ["Nothing tests how far the two crystals would react in time, or whether this interface could be grown. Other faces, endings or oxygen contents can give very different values."], "caution": "Some of these results are doubtful; see the notes after them.", "substrate": {"formula": "Ca2Ge", "space_group": "Pnma", "lattice_lengths_A": [7.615, 4.823, 8.999], "face": "(001)", "cells_in_the_ending": 1, "outer_planes_before_relaxing": "Ca, CaGe at 0.8 Å, CaGe at 2.4 Å", "on_the_relaxed_bare_face": "each element's outermost atom lies at a depth of 0.0 Å for Ca and 0.7 Å for Ge", "hse06_gap_eV": 0.69, "r2scan_rvv10_gap_without_spin_orbit_coupling_eV": 0.56, "spin_orbit_coupling_included": true, "bare_ionisation_energy_eV": 2.73, "bare_electron_affinity_eV": 2.03}, "film": {"formula": "CdS", "space_group": "P6_3mc", "lattice_lengths_A": [4.149, 4.149, 6.761], "face": "(10-10)", "cells_in_the_ending": 1, "outer_planes_before_relaxing": "CdS, CdS at 1.2 Å", "on_the_relaxed_bare_face": "each element's outermost atom lies at a depth of 0.0 Å for S and 0.8 Å for Cd", "note": "The lattice lengths are the unstrained crystal's, and the bare levels the strained film's.", "hse06_gap_eV": 2.19, "r2scan_rvv10_gap_without_spin_orbit_coupling_eV": 1.59, "spin_orbit_coupling_included": true, "bare_ionisation_energy_eV": 6.76, "bare_electron_affinity_eV": 4.57}, "fit": "4 cells of CdS(10-10) on 3 of Ca₂Ge(001), with [1-21-3] along [100], in 110.2 Å² and 186 atoms; the film is strained by +3.2% and −4.9% in the plane and +1.0% along its normal", "values": {"valence_offset_eV": -2.46, "conduction_offset_eV": -0.96, "work_of_separation_J_per_m2": 1.19, "shortest_distance_across_A": 2.57, "interface_dipole_eV": 1.57, "alignment": "a broken gap (type III), with the lower conduction edge in CdS and the higher valence edge in Ca₂Ge"}, "standard_errors": {"valence_offset_eV": 0.2, "conduction_offset_eV": 0.2, "interface_dipole_eV": 0.2}, "definitions": {"valence_offset_eV": "The film's valence edge less the substrate's.", "conduction_offset_eV": "The film's conduction edge less the substrate's.", "work_of_separation_J_per_m2": "The energy to part the interface into two relaxed slabs, with the film still strained.", "shortest_distance_across_A": "The shortest distance between an atom of the substrate and one of the film.", "interface_dipole_eV": "How far joining raises the film's levels against the substrate's, from where a common vacuum level puts them.", "standard_errors": "Rough allowances for tied endings, a field in a slab, charge in r²SCAN's bands or a semimetal's gap on the k-mesh. They aren't statistical, and leave out the method's own error."}, "search": ["the learned potential PET-MAD, with D3's dispersion, relaxed 32 placings, and has a work of separation of 1.33 J/m² for this one", "Ca₂Ge ends, before relaxing and in one cell of its face, in Ca, CaGe at 0.8 Å, CaGe at 2.4 Å", "CdS ends, before relaxing and in one cell of its face, in CdS, CdS at 1.2 Å"], "other_endings": [], "bonding": "shortest distance across 2.57 Å (Cd–Ge, the film's atom first); contacts within 1.17 times their covalent radii and 0.7 Å of both atoms' shortest: Cd–Ge 2.7 per nm² at 2.57–2.93 Å, S–Ca 8.2 per nm² at 2.79–3.25 Å, Cd–Ca 7.3 per nm² at 3.20–3.62 Å", "structure": {"cell_A": [[0.0, 7.615, 0.0], [-14.468, 0.0, 0.0], [0.0, 0.0, 56.0]], "symbols": "Ca Ge Ca Ca Ge Ca Ca Ge Ca Ca Ge Ca Ca Ge Ca Ca Ge Ca Ca Ge Ca Ca Ge Ca Ca Ge Ca Ca Ge Ca Ca Ge Ca Ca Ge Ca Ca Ge Ca Ca Ge Ca Ca Ge Ca Ca Ge Ca Ca Ge Ca Ca Ge Ca Ca Ge Ca Ca Ge Ca Ca Ge Ca Ca Ge Ca Ca Ge Ca Ca Ge Ca Ca Ge Ca Ca Ge Ca Ca Ge Ca Ca Ge Ca Ca Ge Ca Ca Ge Ca Cd S Cd S Cd S Cd S Cd S Cd S Cd S Cd S Cd S Cd S Cd S Cd S Cd S Cd S Cd S Cd S Cd S Cd S Cd S Cd S Cd S Cd S Cd S Cd S Cd S Cd S Cd S Cd S Cd S Cd S Cd S Cd S Cd S Cd S Cd S Cd S Cd S Cd S Cd S Cd S Cd S Cd S Cd S Cd S Cd S Cd S Cd S Cd S", "substrate_atoms": 90, "positions_from_the_learned_potential_A": [[-6.03, 3.53, 6.95], [-8.44, 1.95, 7.6], [-8.45, 6.62, 7.6], [-6.03, 1.08, 9.11], [-6.04, 5.69, 9.23], [-8.44, 3.7, 10.0], [-8.44, 7.52, 11.28], [-6.03, 1.93, 11.95], [-6.03, 4.98, 12.2], [-8.44, 2.63, 13.57], [-8.44, 5.68, 13.81], [-6.03, 0.14, 14.49], [-6.03, 3.95, 15.78], [-8.44, 1.88, 16.45], [-8.44, 6.44, 16.69], [-6.03, 1.17, 18.07], [-6.03, 5.74, 18.31], [-8.44, 3.67, 18.99], [-8.44, 7.47, 20.28], [-6.03, 1.93, 20.95], [-6.03, 4.98, 21.19], [-8.44, 2.63, 22.57], [-8.44, 5.68, 22.81], [-6.08, 0.12, 23.51], [-6.02, 3.83, 24.73], [-8.41, 1.79, 25.39], [-8.41, 6.42, 25.73], [-6.03, 1.08, 27.2], [-5.9, 5.66, 27.09], [-8.48, 3.57, 27.91], [-1.21, 3.53, 6.95], [-3.62, 1.95, 7.6], [-3.63, 6.62, 7.6], [-1.21, 1.08, 9.11], [-1.21, 5.69, 9.23], [-3.62, 3.7, 10.0], [-3.61, 7.52, 11.28], [-1.21, 1.93, 11.95], [-1.21, 4.98, 12.2], [-3.62, 2.63, 13.57], [-3.62, 5.68, 13.81], [-1.21, 0.14, 14.49], [-1.21, 3.95, 15.78], [-3.62, 1.88, 16.45], [-3.62, 6.44, 16.69], [-1.21, 1.17, 18.07], [-1.21, 5.74, 18.31], [-3.62, 3.67, 18.99], [-3.62, 7.47, 20.28], [-1.21, 1.93, 20.95], [-1.21, 4.98, 21.19], [-3.62, 2.63, 22.57], [-3.62, 5.68, 22.81], [-1.2, 0.14, 23.6], [-1.22, 3.89, 24.76], [-3.59, 1.9, 25.43], [-3.63, 6.55, 25.55], [-1.16, 1.11, 27.38], [-1.31, 5.84, 27.0], [-3.55, 3.78, 27.74], [-10.85, 3.53, 6.95], [-13.27, 1.95, 7.6], [-13.27, 6.62, 7.6], [-10.85, 1.08, 9.11], [-10.86, 5.69, 9.23], [-13.26, 3.7, 10.0], [-13.26, 7.52, 11.28], [-10.85, 1.93, 11.95], [-10.85, 4.98, 12.2], [-13.26, 2.63, 13.57], [-13.26, 5.68, 13.81], [-10.85, 0.14, 14.49], [-10.85, 3.95, 15.78], [-13.26, 1.88, 16.45], [-13.26, 6.44, 16.69], [-10.85, 1.17, 18.07], [-10.85, 5.74, 18.31], [-13.26, 3.67, 18.99], [-13.26, 7.47, 20.28], [-10.85, 1.93, 20.95], [-10.85, 4.98, 21.19], [-13.26, 2.63, 22.57], [-13.26, 5.68, 22.81], [-10.78, 0.09, 23.53], [-10.85, 3.64, 24.8], [-13.29, 1.89, 25.6], [-13.27, 6.49, 25.69], [-10.93, 0.74, 27.57], [-10.78, 5.36, 27.04], [-13.35, 4.0, 27.98], [-5.46, 3.51, 48.26], [-3.09, 7.31, 49.05], [-1.59, 1.24, 47.77], [-3.08, 3.35, 47.58], [-7.07, 2.2, 45.17], [-4.87, 6.2, 45.31], [-3.43, 0.24, 44.03], [-4.84, 2.36, 44.01], [-5.24, 3.1, 41.62], [-3.03, 7.11, 41.64], [-1.62, 1.2, 40.4], [-3.03, 3.31, 40.38], [-7.04, 2.15, 37.99], [-4.84, 6.16, 38.01], [-3.43, 0.24, 36.77], [-4.84, 2.36, 36.75], [-5.24, 3.1, 34.36], [-3.03, 7.11, 34.38], [-1.59, 1.05, 33.12], [-2.96, 3.18, 33.29], [-6.98, 2.27, 30.82], [-4.73, 5.87, 30.8], [-3.44, 6.81, 28.75], [-4.82, 2.0, 29.5], [-9.08, 1.6, 48.26], [-6.71, 5.4, 49.05], [-5.21, 6.95, 47.77], [-6.69, 1.45, 47.58], [-10.68, 0.3, 45.17], [-8.48, 4.3, 45.31], [-7.05, 5.96, 44.03], [-8.46, 0.45, 44.01], [-8.85, 1.2, 41.62], [-6.65, 5.21, 41.64], [-5.24, 6.91, 40.4], [-6.65, 1.4, 40.38], [-10.66, 0.25, 37.99], [-8.46, 4.26, 38.01], [-7.05, 5.96, 36.77], [-8.46, 0.45, 36.75], [-8.85, 1.2, 34.36], [-6.65, 5.21, 34.38], [-5.18, 6.85, 33.09], [-6.64, 1.37, 33.1], [-10.57, 0.83, 30.99], [-8.41, 4.49, 30.68], [-6.95, 6.19, 29.41], [-8.61, 0.9, 29.33], [-12.7, 7.31, 48.26], [-10.33, 3.5, 49.05], [-8.82, 5.04, 47.77], [-10.31, 7.16, 47.58], [-14.3, 6.01, 45.17], [-12.1, 2.4, 45.31], [-10.66, 4.05, 44.03], [-12.07, 6.16, 44.01], [-12.47, 6.91, 41.62], [-10.27, 3.31, 41.64], [-8.86, 5.0, 40.4], [-10.26, 7.12, 40.38], [-14.28, 5.96, 37.99], [-12.08, 2.35, 38.01], [-10.66, 4.05, 36.77], [-12.07, 6.16, 36.75], [-12.47, 6.91, 34.36], [-10.27, 3.31, 34.38], [-8.84, 5.01, 33.17], [-10.27, 7.15, 33.08], [-0.18, 5.74, 30.66], [-11.93, 3.02, 30.67], [-10.7, 5.27, 29.62], [-12.56, 7.18, 29.74], [-1.85, 5.41, 48.26], [-13.94, 1.6, 49.05], [-12.44, 3.14, 47.77], [-13.93, 5.26, 47.58], [-3.45, 4.1, 45.17], [-1.25, 0.49, 45.31], [-14.28, 2.15, 44.03], [-1.22, 4.26, 44.01], [-1.62, 5.01, 41.62], [-13.89, 1.4, 41.64], [-12.47, 3.1, 40.4], [-13.88, 5.21, 40.38], [-3.43, 4.05, 37.99], [-1.23, 0.45, 38.01], [-14.28, 2.15, 36.77], [-1.22, 4.26, 36.75], [-1.62, 5.01, 34.36], [-13.89, 1.4, 34.38], [-12.51, 3.22, 33.26], [-13.94, 5.28, 33.07], [-3.5, 3.63, 30.96], [-1.62, 0.18, 30.7], [-14.05, 1.62, 30.53], [-1.15, 3.55, 29.63]], "relaxed_positions_A": [[-6.03, 3.53, 6.95], [-8.44, 1.95, 7.6], [-8.45, 6.62, 7.6], [-6.03, 1.08, 9.11], [-6.04, 5.69, 9.23], [-8.44, 3.7, 10.0], [-8.44, 7.52, 11.28], [-6.03, 1.93, 11.95], [-6.03, 4.98, 12.2], [-8.44, 2.63, 13.57], [-8.44, 5.68, 13.81], [-6.03, 0.14, 14.49], [-6.03, 3.95, 15.78], [-8.44, 1.88, 16.45], [-8.44, 6.44, 16.69], [-6.03, 1.17, 18.07], [-6.03, 5.74, 18.31], [-8.44, 3.67, 18.99], [-8.44, 7.47, 20.28], [-6.03, 1.93, 20.95], [-6.03, 4.98, 21.19], [-8.44, 2.63, 22.57], [-8.44, 5.68, 22.81], [-6.09, 0.13, 23.48], [-6.04, 3.85, 24.72], [-8.41, 1.8, 25.41], [-8.41, 6.43, 25.71], [-6.02, 1.09, 27.2], [-5.92, 5.64, 27.1], [-8.46, 3.59, 27.88], [-1.21, 3.53, 6.95], [-3.62, 1.95, 7.6], [-3.63, 6.62, 7.6], [-1.21, 1.08, 9.11], [-1.21, 5.69, 9.23], [-3.62, 3.7, 10.0], [-3.61, 7.52, 11.28], [-1.21, 1.93, 11.95], [-1.21, 4.98, 12.2], [-3.62, 2.63, 13.57], [-3.62, 5.68, 13.81], [-1.21, 0.14, 14.49], [-1.21, 3.95, 15.78], [-3.62, 1.88, 16.45], [-3.62, 6.44, 16.69], [-1.21, 1.17, 18.07], [-1.21, 5.74, 18.31], [-3.62, 3.67, 18.99], [-3.62, 7.47, 20.28], [-1.21, 1.93, 20.95], [-1.21, 4.98, 21.19], [-3.62, 2.63, 22.57], [-3.62, 5.68, 22.81], [-1.21, 0.14, 23.55], [-1.23, 3.91, 24.75], [-3.57, 1.9, 25.46], [-3.63, 6.55, 25.56], [-1.14, 1.11, 27.32], [-1.29, 5.83, 27.05], [-3.56, 3.77, 27.76], [-10.85, 3.53, 6.95], [-13.27, 1.95, 7.6], [-13.27, 6.62, 7.6], [-10.85, 1.08, 9.11], [-10.86, 5.69, 9.23], [-13.26, 3.7, 10.0], [-13.26, 7.52, 11.28], [-10.85, 1.93, 11.95], [-10.85, 4.98, 12.2], [-13.26, 2.63, 13.57], [-13.26, 5.68, 13.81], [-10.85, 0.14, 14.49], [-10.85, 3.95, 15.78], [-13.26, 1.88, 16.45], [-13.26, 6.44, 16.69], [-10.85, 1.17, 18.07], [-10.85, 5.74, 18.31], [-13.26, 3.67, 18.99], [-13.26, 7.47, 20.28], [-10.85, 1.93, 20.95], [-10.85, 4.98, 21.19], [-13.26, 2.63, 22.57], [-13.26, 5.68, 22.81], [-10.8, 0.1, 23.49], [-10.83, 3.67, 24.79], [-13.25, 1.9, 25.6], [-13.27, 6.51, 25.68], [-10.92, 0.8, 27.54], [-10.78, 5.38, 27.05], [-13.36, 3.99, 27.96], [-5.46, 3.54, 48.29], [-3.09, 7.34, 49.08], [-1.59, 1.27, 47.8], [-3.07, 3.39, 47.61], [-7.07, 2.23, 45.2], [-4.86, 6.24, 45.34], [-3.43, 0.28, 44.06], [-4.84, 2.39, 44.04], [-5.23, 3.14, 41.64], [-3.03, 7.15, 41.67], [-1.62, 1.23, 40.43], [-3.03, 3.34, 40.41], [-7.04, 2.18, 38.01], [-4.84, 6.2, 38.04], [-3.43, 0.28, 36.8], [-4.84, 2.39, 36.78], [-5.23, 3.14, 34.38], [-3.03, 7.15, 34.41], [-1.58, 1.06, 33.1], [-2.95, 3.19, 33.35], [-6.98, 2.32, 30.84], [-4.75, 5.86, 30.83], [-3.46, 6.83, 28.74], [-4.82, 2.01, 29.54], [-9.08, 1.64, 48.29], [-6.71, 5.44, 49.08], [-5.2, 6.98, 47.8], [-6.69, 1.48, 47.61], [-10.68, 0.33, 45.2], [-8.48, 4.33, 45.34], [-7.05, 5.99, 44.06], [-8.45, 0.49, 44.04], [-8.85, 1.23, 41.64], [-6.65, 5.24, 41.67], [-5.24, 6.94, 40.43], [-6.64, 1.44, 40.41], [-10.66, 0.28, 38.01], [-8.46, 4.29, 38.04], [-7.05, 5.99, 36.8], [-8.45, 0.49, 36.78], [-8.85, 1.23, 34.38], [-6.65, 5.24, 34.41], [-5.17, 6.88, 33.08], [-6.63, 1.4, 33.15], [-10.55, 0.83, 30.99], [-8.4, 4.52, 30.71], [-6.96, 6.22, 29.41], [-8.59, 0.92, 29.36], [-12.7, 7.35, 48.29], [-10.33, 3.53, 49.08], [-8.82, 5.08, 47.8], [-10.31, 7.19, 47.61], [-14.3, 6.04, 45.2], [-12.1, 2.43, 45.34], [-10.66, 4.08, 44.06], [-12.07, 6.2, 44.04], [-12.47, 6.94, 41.64], [-10.27, 3.34, 41.67], [-8.85, 5.04, 40.43], [-10.26, 7.15, 40.41], [-14.28, 5.99, 38.01], [-12.07, 2.39, 38.04], [-10.66, 4.08, 36.8], [-12.07, 6.2, 36.78], [-12.47, 6.94, 34.38], [-10.27, 3.34, 34.41], [-8.84, 5.04, 33.17], [-10.27, 7.17, 33.14], [-0.17, 5.77, 30.63], [-11.91, 3.03, 30.71], [-10.71, 5.23, 29.61], [-12.53, 7.21, 29.79], [-1.84, 5.44, 48.29], [-13.94, 1.63, 49.08], [-12.44, 3.17, 47.8], [-13.93, 5.29, 47.61], [-3.45, 4.14, 45.2], [-1.25, 0.53, 45.34], [-14.28, 2.18, 44.06], [-1.22, 4.29, 44.04], [-1.62, 5.04, 41.64], [-13.88, 1.44, 41.67], [-12.47, 3.13, 40.43], [-13.88, 5.25, 40.41], [-3.43, 4.09, 38.01], [-1.22, 0.48, 38.04], [-14.28, 2.18, 36.8], [-1.22, 4.29, 36.78], [-1.62, 5.04, 34.38], [-13.88, 1.44, 34.41], [-12.51, 3.25, 33.23], [-13.94, 5.32, 33.1], [-3.49, 3.65, 30.99], [-1.64, 0.18, 30.72], [-14.04, 1.62, 30.55], [-1.13, 3.56, 29.7]], "largest_force_eV_per_A": 0.012}, "notes_on_the_results": {"warnings": ["In r²SCAN's narrower gaps the two crystals' bands overlap, so charge that passes between them may make the offsets too small.", "The joined cell has rearranged, moving an atom of Cd in CdS by 1.3 Å, and another search could end elsewhere."]}, "run_times": ["structure search with the learned potential PET-MAD and D3 (186 atoms): 280 s on 16 vCPUs (AMD EPYC).", "r²SCAN+rVV10 potentials and edges of a bulk crystal in our DFT code, 2 runs (4 to 12 atoms): 5 to 6 s each on 16 vCPUs (AMD EPYC, Intel Xeon).", "HSE06 band edges of a bulk crystal in our DFT code, 2 runs (4 to 12 atoms): 10 to 23 s each on 16 vCPUs (AMD EPYC, Intel Xeon).", "r²SCAN+rVV10 relaxation of a slab in our DFT code, 3 runs (90 to 186 atoms): 36 to 1,156 s each on 16 vCPUs (AMD EPYC).", "r²SCAN+rVV10 single point of a slab in our DFT code (186 atoms): 338 s on 60 vCPUs (AMD EPYC).", "r²SCAN+rVV10 single point of a slab in our DFT code, 2 runs (90 to 96 atoms): 46 to 149 s each on 16 vCPUs (AMD EPYC, Intel Xeon)."]}